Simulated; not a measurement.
{"material": "Cmcm NiB(111) on P-3m1 Pr₂O₂S(01-11)", "family": "metals on semiconductors and insulators", "design": {"substrate": "Pr2O2S", "film": "NiB", "fit": 1}, "method": "One abrupt interface between two stoichiometric slabs in vacuum, at 0 K, with the film strained to the substrate. Indices are on the axes of each space group's standard setting. Each crystal was relaxed beforehand in r²SCAN+rVV10 in VASP. The learned potential PET-MAD ranked its faces and endings, and with D3 chose the arrangement, and but for magnetic metals and some other magnets set the film's thinning and inner displacements and each slab's far face, which DFT holds as they are. r²SCAN+rVV10 in our DFT code (PAW, 480 eV, dipole correction) relaxed up to 6 Å on each side of the interface, and the same atoms of each slab alone, for up to three pairs of endings. The values are those of the pair with the highest work of separation less the cost of its two cuts, which is the potential's less what the bare slabs gain in DFT. Band edges are those of the unstrained bulk crystals in HSE06, plus any spin–orbit shift from r²SCAN in VASP, lined up by the atoms' potentials in each slab's middle, and followed to the interface along any field there.", "check_against_measurements": {"summary": "The barriers were compared with published measurements on 249 pairs, whatever face was measured and with a pair's two barriers related by its measured gap, and were 0.45 eV off for electrons and 0.53 for holes (root mean square), with the largest misses on wide gaps. Their differences between two substrates under one metal beat predicting none, though for electrons only narrowly without the gaps of over 5 eV, but those between two metals on one substrate didn't: they were 0.44 eV off against 0.38, though 70% of those measured at 0.2 eV or more had the right sign. The works were compared with those of 62 pairs, mostly from liquid drops on ceramics or glass and then raised by 28% (the median by which the solid metals' calculated surface energies exceed their liquids' measured surface tensions), and were 0.76 J/m² too high on average, most of all on nitrides, SiC and diamond, and their differences were worse than predicting none (1.04 against 0.54 J/m²). The dipole is unchecked. Where two metals' barriers were calculated to differ by 0.65 eV or more, the measured difference was typically a third of that, so a ranking of metals is the calculation's, and may not hold in real contacts. The 25 electron barriers that were calculated at 0.6 eV or less, with 1.5 eV or more for holes, were 0.5 eV too low on average. About a fifth of the library was added after this comparison: most of its magnets, ordered alloys and semimetals, every crystal of over 24 atoms, and those with Pr, Nd or a noble gas. Eleven electron barriers with those metals, seven of them Cr's, were then 0.77 eV off, or 0.43 without Cr on BN, which was 2.2 eV too low. Three more were stopped unfinished.", "properties": {"electron barrier": {"bar": "missed, with an error in a change of substrate of 0.63 eV, against a bar of 0.40 and 1.31 for predicting no change", "least_change_taken_as_resolved": "0.65 eV"}, "hole barrier": {"bar": "missed, with an error in a change of substrate of 0.80 eV, against a bar of 0.40 and 1.71 for predicting no change", "least_change_taken_as_resolved": "0.8 eV"}}, "failed": {"a barrier's change between two metals on one substrate": "an error of 0.44 eV, against a bar of 0.40 and 0.38 for predicting no change", "work of separation": "an error in a change of 1.04 J/m², against a bar of 0.45 and 0.54 for predicting no change"}}, "known_limit": "Against measurements of liquid metals on crystals with a gap, this method's works of separation did worse than predicting no change. They are those of ideal, clean faces, and can be many times the measured ones, above all on diamond, SiC and nitrides.", "warnings": ["The 4f electrons of Pr are held in the core, as for a trivalent atom, by pslibrary's PAW files with an added f projector that was set by agreement with VASP.", "In real Pr₂O₂S, 4f levels can lie inside this gap, which may then be narrower by over 1 eV, with a higher valence edge, and neither code has them.", "Nothing tests how far the two crystals would react in time, or whether this interface could be grown. Other faces, endings or oxygen contents can give very different values."], "substrate": {"formula": "Pr2O2S", "space_group": "P-3m1", "lattice_lengths_A": [3.997, 3.997, 6.865], "face": "(01-11)", "cells_in_the_ending": 1, "outer_planes_before_relaxing": "O, PrS at 0.8 Å, Pr at 1.1 Å, O at 1.8 Å", "on_the_relaxed_bare_face": "each element's outermost atom lies at a depth of 0.0 Å for O, 0.6 Å for Pr and 0.6 Å for S", "hse06_gap_eV": 3.88, "r2scan_rvv10_gap_without_spin_orbit_coupling_eV": 3.16, "spin_orbit_coupling_included": true, "bare_ionisation_energy_eV": 5.8, "bare_electron_affinity_eV": 1.93}, "film": {"formula": "NiB", "space_group": "Cmcm", "lattice_lengths_A": [2.908, 7.304, 2.959], "face": "(111)", "cells_in_the_ending": 1, "outer_planes_before_relaxing": "NiB, NiB at 0.6 Å, NiB at 2.1 Å, NiB at 2.6 Å", "on_the_relaxed_bare_face": "each element's outermost atom lies at a depth of 0.0 Å for B and 0.2 Å for Ni", "note": "The lattice lengths are the unstrained crystal's, and the bare levels the strained film's.", "bare_work_function_eV": 5.38}, "fit": "2 cells of NiB(111) on 1 of Pr₂O₂S(01-11), with [10-1] along [2-1-10], in 30.7 Å² and 78 atoms; the film is strained by +1.3% and −3.7% in the plane and +1.2% along its normal", "values": {"electron_barrier_eV": 1.52, "hole_barrier_eV": 2.36, "work_of_separation_J_per_m2": 1.62, "shortest_distance_across_A": 1.43, "interface_dipole_eV": 1.94}, "standard_errors": {}, "definitions": {"electron_barrier_eV": "The substrate's conduction edge less the Fermi level.", "hole_barrier_eV": "The Fermi level less the substrate's valence edge.", "work_of_separation_J_per_m2": "The energy to part the interface into two relaxed slabs, with the film still strained.", "shortest_distance_across_A": "The shortest distance between an atom of the substrate and one of the film.", "interface_dipole_eV": "How far joining raises the film's levels against the substrate's, from where a common vacuum level puts them."}, "search": ["the learned potential PET-MAD, with D3's dispersion, relaxed 32 placings, and has a work of separation of 1.56 J/m² for this one", "Pr₂O₂S ends, before relaxing and in one cell of its face, in O, PrS at 0.8 Å, Pr at 1.1 Å, O at 1.8 Å", "NiB ends, before relaxing and in one cell of its face, in NiB, NiB at 0.6 Å, NiB at 2.1 Å, NiB at 2.6 Å", "the potential has no spin, and was given La in place of Pr"], "other_endings": [], "bonding": "shortest distance across 1.43 Å (B–O, the film's atom first); contacts within 1.17 times their covalent radii and 0.7 Å of both atoms' shortest: B–O 3.3 per nm² at 1.43 Å, Ni–Pr 13.0 per nm² at 3.17–3.48 Å, B–Pr 6.5 per nm² at 3.18–3.35 Å", "structure": {"cell_A": [[3.997, 0.0, 0.0], [1.998, 7.688, 0.0], [0.0, 0.0, 43.2]], "symbols": "O Pr S Pr O O Pr S Pr O O Pr S Pr O O Pr S Pr O O Pr S Pr O O Pr S Pr O B Ni Ni B B Ni Ni B B Ni Ni B B Ni Ni B B Ni Ni B B Ni Ni B B Ni Ni B B Ni Ni B B Ni Ni B B Ni Ni B B Ni Ni B B Ni Ni B", "substrate_atoms": 30, "positions_from_the_learned_potential_A": [[3.99, 3.48, 6.82], [1.99, 2.39, 7.38], [3.99, 0.07, 7.43], [3.99, 5.55, 7.8], [2.0, 4.51, 8.57], [2.0, 1.89, 9.74], [3.99, 0.79, 10.49], [3.99, 6.25, 10.68], [2.0, 4.01, 10.88], [4.0, 2.92, 11.62], [4.0, 0.3, 12.88], [4.0, 6.91, 13.63], [2.0, 4.68, 13.8], [4.0, 2.44, 13.96], [2.0, 1.36, 14.71], [4.0, 6.43, 15.97], [2.0, 5.35, 16.72], [4.0, 3.12, 16.89], [2.0, 0.88, 17.05], [2.0, 7.49, 17.8], [2.0, 4.89, 19.1], [4.0, 3.79, 19.87], [2.0, 1.58, 20.07], [2.0, 7.04, 20.15], [4.0, 5.95, 20.93], [3.97, 3.34, 22.26], [2.0, 2.22, 23.05], [0.03, 0.04, 23.06], [3.97, 5.58, 23.26], [1.94, 4.46, 23.9], [3.11, 0.86, 36.38], [4.06, 5.18, 36.18], [2.07, 6.69, 35.89], [4.07, 7.23, 35.94], [1.07, 0.23, 34.48], [3.03, 0.78, 34.23], [4.04, 6.14, 33.83], [2.04, 6.67, 33.72], [5.01, 7.36, 32.42], [1.0, 0.22, 32.28], [1.99, 5.55, 31.87], [3.98, 6.1, 31.7], [2.95, 6.78, 30.41], [4.94, 7.33, 30.25], [0.93, 1.12, 29.82], [1.93, 5.53, 29.69], [4.89, 6.23, 28.42], [2.88, 6.75, 28.23], [2.91, 0.59, 27.89], [0.88, 1.12, 27.59], [2.86, 5.63, 26.26], [4.88, 6.24, 26.31], [0.86, 0.03, 25.79], [2.8, 0.52, 25.77], [2.11, 4.71, 36.38], [1.06, 1.33, 36.18], [3.07, 2.85, 35.89], [1.07, 3.39, 35.94], [4.06, 4.07, 34.48], [2.04, 4.62, 34.23], [1.04, 2.29, 33.83], [3.04, 2.82, 33.72], [2.01, 3.52, 32.42], [4.0, 4.07, 32.28], [2.99, 1.71, 31.87], [0.98, 2.26, 31.7], [3.95, 2.94, 30.41], [1.94, 3.49, 30.25], [3.93, 4.98, 29.85], [2.92, 1.68, 29.7], [1.89, 2.37, 28.39], [3.9, 2.91, 28.3], [1.88, 4.42, 27.89], [3.86, 4.97, 27.68], [3.88, 1.84, 26.16], [1.9, 2.36, 26.24], [3.93, 3.87, 26.01], [1.92, 4.38, 25.32]], "relaxed_positions_A": [[3.99, 3.48, 6.82], [1.99, 2.39, 7.38], [3.99, 0.07, 7.43], [3.99, 5.55, 7.8], [2.0, 4.51, 8.57], [2.0, 1.89, 9.74], [3.99, 0.79, 10.49], [3.99, 6.25, 10.68], [2.0, 4.01, 10.88], [4.0, 2.92, 11.62], [4.0, 0.3, 12.88], [4.0, 6.91, 13.63], [2.0, 4.68, 13.8], [4.0, 2.44, 13.96], [2.0, 1.36, 14.71], [4.0, 6.43, 15.97], [2.0, 5.35, 16.72], [4.0, 3.12, 16.89], [2.0, 0.88, 17.05], [2.0, 7.49, 17.8], [1.99, 4.86, 19.07], [3.99, 3.79, 19.85], [1.99, 1.57, 20.02], [2.0, 7.02, 20.14], [3.99, 5.94, 20.89], [3.96, 3.34, 22.21], [1.97, 2.22, 22.98], [0.01, 0.04, 22.98], [3.96, 5.58, 23.23], [1.95, 4.46, 23.86], [3.12, 0.8, 36.36], [4.07, 5.11, 36.16], [2.08, 6.63, 35.87], [4.08, 7.17, 35.92], [1.08, 0.16, 34.46], [3.05, 0.72, 34.21], [4.05, 6.07, 33.82], [2.05, 6.6, 33.71], [5.02, 7.3, 32.4], [1.01, 0.16, 32.26], [2.0, 5.49, 31.85], [3.99, 6.04, 31.69], [2.96, 6.72, 30.4], [4.95, 7.27, 30.23], [0.94, 1.06, 29.79], [1.95, 5.46, 29.66], [4.92, 6.16, 28.39], [2.91, 6.71, 28.22], [2.92, 0.52, 27.84], [0.91, 1.08, 27.54], [2.89, 5.59, 26.22], [4.88, 6.19, 26.26], [0.87, -0.04, 25.8], [2.82, 0.46, 25.71], [2.12, 4.64, 36.36], [1.07, 1.27, 36.16], [3.08, 2.78, 35.87], [1.08, 3.32, 35.92], [4.07, 4.01, 34.46], [2.05, 4.56, 34.21], [1.05, 2.23, 33.82], [3.05, 2.76, 33.71], [2.02, 3.45, 32.4], [4.01, 4.0, 32.26], [3.0, 1.64, 31.85], [0.99, 2.19, 31.69], [3.96, 2.88, 30.4], [1.95, 3.43, 30.23], [3.95, 4.91, 29.82], [2.94, 1.62, 29.68], [1.92, 2.31, 28.36], [3.92, 2.86, 28.28], [1.9, 4.35, 27.8], [3.88, 4.92, 27.63], [3.9, 1.79, 26.14], [1.92, 2.31, 26.16], [3.93, 3.82, 25.97], [1.92, 4.38, 25.29]], "largest_force_eV_per_A": 0.084}, "run_times": ["structure search with the learned potential PET-MAD and D3 (78 atoms): 186 s on 16 vCPUs (AMD EPYC).", "r²SCAN+rVV10 potentials and edges of a bulk crystal in our DFT code (5 atoms): 5 s on 16 vCPUs (AMD EPYC).", "HSE06 band edges of a bulk crystal in our DFT code (5 atoms): 16 s on 16 vCPUs (AMD EPYC).", "r²SCAN+rVV10 relaxation of a slab in our DFT code, 3 runs (30 to 78 atoms): 51 to 222 s each on 16 vCPUs (Intel Xeon).", "r²SCAN+rVV10 single point of a slab in our DFT code, 3 runs (30 to 78 atoms): 49 to 159 s each on 16 vCPUs (Intel Xeon)."]}